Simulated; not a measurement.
{"material": "P6₃mc InN(10-10) on I4₁/a NbO₂(100)", "family": "junctions of semiconductors and insulators", "design": {"substrate": "NbO2", "film": "InN", "fit": 1}, "method": "One abrupt interface between two stoichiometric slabs in vacuum, at 0 K, with the film strained to the substrate. Indices are on the axes of each space group's standard setting. Each crystal was relaxed beforehand in r²SCAN+rVV10 in VASP. The learned potential PET-MAD ranked its faces and endings, and with D3 chose the arrangement, and but for magnetic metals and some other magnets set the film's thinning and inner displacements and each slab's far face, which DFT holds as they are. r²SCAN+rVV10 in our DFT code (PAW, 480 eV, dipole correction) relaxed up to 6 Å on each side of the interface, and the same atoms of each slab alone, for up to three pairs of endings. The values are those of the pair with the highest work of separation less the cost of its two cuts, which is the potential's less what the bare slabs gain in DFT. Band edges are those of the unstrained bulk crystals in HSE06, plus any spin–orbit shift from r²SCAN in VASP, lined up by the atoms' potentials in each slab's middle, and followed to the interface along any field there.", "check_against_measurements": {"summary": "The valence offsets were compared with published measurements on 103 pairs, whatever face was measured, and the conduction offsets on 40, many of them derived from measured gaps. They were 0.91 and 0.93 eV off (root mean square). Half of the valence offsets were within 0.38 eV, but 19 missed by over 1 eV, and the worst by 3.9 eV. Sorted afterwards, those with a face that is said to be made neutral by a partly filled plane, or with a warning of a field, did no better than predicting no change, and those with a gap of over 6 eV were about 1.2 eV off. The work and the dipole are unchecked. About a fifth of the library was added after this comparison: most of its magnets, ordered alloys and semimetals, every crystal of over 24 atoms, and those with Pr, Nd or a noble gas.", "properties": {"valence offset": {"bar": "missed, with a mean error in a change of 0.92 eV, against a bar of 0.35 and 1.76 for predicting no change", "least_change_taken_as_resolved": "0.95 eV"}, "conduction offset": {"bar": "missed, with a mean error in a change of 0.70 eV, against a bar of 0.35 and 1.42 for predicting no change", "least_change_taken_as_resolved": "0.95 eV"}}}, "known_limit": "Our DFT code often warns that a k-mesh, which is shifted off Γ, lacks the crystal's symmetry. For 107 bulk crystals with that warning, the HSE06 gaps were within 0.1 eV of VASP's. Its effect on the slabs is untested.", "warnings": ["Only those faces of NbO₂ that have small cells were tried, so it may have one of lower energy.", "Nothing tests how far the two crystals would react in time, or whether this interface could be grown. Other faces, endings or oxygen contents can give very different values."], "caution": "Some of these results are doubtful; see the notes after them.", "substrate": {"formula": "NbO2", "space_group": "I4_1/a", "lattice_lengths_A": [13.685, 13.685, 5.986], "face": "(100)", "cells_in_the_ending": 1, "outer_planes_before_relaxing": "O₄, Nb₈O₈ at 1.5 Å, O₄ at 3.0 Å", "on_the_relaxed_bare_face": "each element's outermost atom lies at a depth of 0.0 Å for O and 1.1 Å for Nb", "hse06_gap_eV": 1.52, "r2scan_rvv10_gap_without_spin_orbit_coupling_eV": 0.72, "spin_orbit_coupling_included": true, "bare_ionisation_energy_eV": 4.89, "bare_electron_affinity_eV": 3.37}, "film": {"formula": "InN", "space_group": "P6_3mc", "lattice_lengths_A": [3.54, 3.54, 5.723], "face": "(10-10)", "cells_in_the_ending": 1, "outer_planes_before_relaxing": "InN, InN at 1.0 Å", "on_the_relaxed_bare_face": "each element's outermost atom lies at a depth of 0.0 Å for N and 0.3 Å for In", "note": "The lattice lengths are the unstrained crystal's, and the bare levels the strained film's.", "hse06_gap_eV": 0.68, "r2scan_rvv10_gap_without_spin_orbit_coupling_eV": 0.04, "spin_orbit_coupling_included": true, "bare_ionisation_energy_eV": 5.98, "bare_electron_affinity_eV": 5.3}, "fit": "4 cells of InN(10-10) on 1 of NbO₂(100), with [0001] along [001], in 81.9 Å² and 320 atoms; the film is strained by +4.6% and −3.4% in the plane and +0.0% along its normal", "values": {"valence_offset_eV": -0.46, "conduction_offset_eV": -1.3, "work_of_separation_J_per_m2": 1.82, "shortest_distance_across_A": 1.91, "interface_dipole_eV": 0.63, "alignment": "staggered (type II), with the lower conduction edge in InN and the higher valence edge in NbO₂"}, "standard_errors": {"work_of_separation_J_per_m2": 0.01, "valence_offset_eV": 0.2, "conduction_offset_eV": 0.2, "interface_dipole_eV": 0.2, "shortest_distance_across_A": 0.01}, "definitions": {"valence_offset_eV": "The film's valence edge less the substrate's.", "conduction_offset_eV": "The film's conduction edge less the substrate's.", "work_of_separation_J_per_m2": "The energy to part the interface into two relaxed slabs, with the film still strained.", "shortest_distance_across_A": "The shortest distance between an atom of the substrate and one of the film.", "interface_dipole_eV": "How far joining raises the film's levels against the substrate's, from where a common vacuum level puts them.", "standard_errors": "Rough allowances for tied endings, a field in a slab, charge in r²SCAN's bands or a semimetal's gap on the k-mesh. They aren't statistical, and leave out the method's own error."}, "search": ["the learned potential PET-MAD, with D3's dispersion, relaxed 32 placings of 2 pairs of endings, and has a work of separation of 1.73 J/m² for this one", "NbO₂ ends, before relaxing and in one cell of its face, in O₄, Nb₈O₈ at 1.5 Å, O₄ at 3.0 Å", "InN ends, before relaxing and in one cell of its face, in InN, InN at 1.0 Å"], "other_endings": ["in the same DFT with NbO₂ ending in another arrangement of the same planes, which ranks 0.01 J/m² behind: valence offset −0.46 eV, conduction offset −1.29 eV, dipole +0.62 eV and work of separation 1.79 J/m², with a bare ionisation energy of 4.90 eV for NbO₂ and N–Nb nearest across (its joined cell's furthest atom, of N, moved 1.22 Å; less sure, for a field in a slab, charge in r²SCAN's own bands, states deep in a bare slab's gap and a rearranged joined cell)", "another pair of endings ties with the first, in this ranking or in the potential's alone, so its values could have come first"], "bonding": "shortest distance across 1.91 Å (N–Nb, the film's atom first); contacts within 1.17 times their covalent radii and 0.7 Å of both atoms' shortest: N–Nb 4.9 per nm² at 1.91–2.21 Å, In–O 2.4 per nm² at 2.08 Å, In–Nb 2.4 per nm² at 2.98–3.02 Å", "structure": {"cell_A": [[5.986, 0.0, 0.0], [0.0, 13.685, 0.0], [0.0, 0.0, 64.0]], "symbols": "O O O O Nb Nb O O O O Nb Nb O O Nb Nb O O Nb Nb O O O O O O O O Nb Nb O O Nb Nb O O Nb Nb O O O O Nb Nb O O O O O O O O Nb Nb O O O O Nb Nb O O Nb Nb O O Nb Nb O O O O O O O O Nb Nb Nb Nb O O O O Nb Nb O O O O Nb Nb O O O O O O O O Nb Nb O O O O Nb Nb O O Nb Nb O O Nb Nb O O O O O O O O Nb Nb O O Nb Nb O O Nb Nb O O O O Nb Nb O O O O O O O O Nb Nb O O O O Nb Nb O O Nb Nb O O Nb Nb O O O O O O O O Nb Nb O O Nb Nb O O Nb Nb O O O O Nb Nb O O O O In N In N In N In N In N In N In N In N In N In N In N In N In N In N In N In N In N In N In N In N In N In N In N In N In N In N In N In N In N In N In N In N In N In N In N In N In N In N In N In N In N In N In N In N In N In N In N In N In N In N In N In N In N In N In N In N In N In N In N In N In N In N In N In N", "substrate_atoms": 192, "positions_from_the_learned_potential_A": [[5.23, 12.0, 6.77], [5.25, 5.16, 6.77], [2.25, 12.0, 6.81], [2.23, 5.16, 6.81], [2.05, 1.74, 8.27], [2.44, 8.58, 8.26], [3.79, 7.15, 7.83], [0.7, 0.31, 7.83], [0.7, 3.18, 7.86], [3.79, 10.02, 7.86], [0.72, 11.84, 7.93], [3.76, 5.0, 7.93], [3.76, 3.04, 7.96], [0.72, 9.89, 7.96], [3.75, 12.17, 7.99], [0.73, 5.33, 7.99], [0.7, 7.28, 7.93], [3.78, 0.44, 7.93], [5.09, 8.58, 8.45], [5.39, 1.74, 8.44], [2.24, 12.02, 9.4], [2.25, 5.17, 9.4], [5.24, 11.98, 9.39], [5.23, 5.14, 9.39], [2.51, 1.6, 10.06], [1.98, 8.46, 10.06], [5.17, 1.68, 10.25], [5.3, 8.52, 10.25], [2.45, 5.07, 11.45], [2.04, 11.92, 11.45], [0.72, 6.39, 11.49], [3.77, 13.23, 11.49], [3.63, 1.47, 11.66], [0.86, 8.32, 11.66], [3.72, 10.56, 11.43], [0.76, 3.72, 11.44], [0.95, 1.76, 11.48], [3.54, 8.6, 11.48], [0.71, 10.39, 11.48], [3.78, 3.54, 11.48], [3.84, 6.62, 11.49], [0.64, 13.47, 11.49], [5.36, 11.9, 11.66], [5.11, 5.06, 11.66], [5.22, 1.72, 12.89], [5.25, 8.56, 12.89], [2.31, 1.71, 13.08], [2.18, 8.55, 13.08], [2.18, 5.14, 13.42], [2.31, 11.98, 13.42], [5.25, 5.13, 13.6], [5.22, 11.97, 13.6], [5.08, 8.56, 14.81], [5.39, 1.72, 14.81], [0.68, 0.17, 14.95], [3.81, 7.01, 14.95], [3.79, 10.09, 14.96], [0.7, 3.25, 14.96], [3.56, 5.0, 14.96], [0.93, 11.84, 14.96], [0.74, 9.93, 14.96], [3.75, 3.09, 14.96], [0.9, 5.28, 14.96], [3.59, 12.12, 14.96], [3.76, 0.36, 14.96], [0.73, 7.2, 14.96], [2.07, 1.71, 15.09], [2.42, 8.55, 15.09], [5.25, 5.13, 16.34], [5.23, 11.97, 16.34], [2.19, 5.13, 16.49], [2.3, 11.98, 16.49], [5.29, 8.55, 16.84], [5.19, 1.71, 16.84], [2.24, 8.56, 17.0], [2.25, 1.71, 17.0], [5.42, 11.97, 18.25], [5.06, 5.13, 18.25], [0.59, 8.4, 18.37], [3.89, 1.56, 18.37], [3.73, 13.33, 18.37], [0.76, 6.49, 18.37], [0.76, 3.75, 18.38], [3.73, 10.6, 18.38], [3.92, 8.68, 18.38], [0.57, 1.84, 18.38], [3.69, 3.6, 18.38], [0.8, 10.44, 18.38], [0.81, 13.52, 18.39], [3.68, 6.67, 18.39], [2.4, 5.13, 18.53], [2.09, 11.97, 18.53], [2.23, 8.56, 19.73], [2.26, 1.72, 19.73], [5.3, 8.55, 19.92], [5.17, 1.71, 19.92], [5.17, 11.98, 20.26], [5.3, 5.14, 20.26], [2.26, 11.97, 20.45], [2.23, 5.13, 20.45], [2.09, 1.72, 21.65], [2.4, 8.56, 21.65], [3.68, 7.01, 21.8], [0.81, 0.17, 21.8], [0.8, 3.25, 21.8], [3.69, 10.09, 21.8], [0.57, 11.84, 21.8], [3.92, 5.0, 21.8], [3.73, 3.09, 21.8], [0.76, 9.93, 21.8], [3.89, 12.12, 21.81], [0.59, 5.28, 21.81], [0.76, 7.2, 21.81], [3.73, 0.36, 21.81], [5.06, 8.55, 21.93], [5.42, 1.71, 21.93], [2.25, 11.97, 23.18], [2.24, 5.13, 23.18], [5.19, 11.98, 23.34], [5.29, 5.13, 23.34], [2.3, 1.71, 23.69], [2.19, 8.55, 23.69], [5.23, 1.71, 23.84], [5.25, 8.56, 23.84], [2.42, 5.13, 25.09], [2.07, 11.97, 25.09], [0.73, 6.49, 25.22], [3.76, 13.33, 25.22], [3.59, 1.56, 25.22], [0.9, 8.4, 25.22], [3.75, 10.6, 25.22], [0.74, 3.75, 25.22], [0.93, 1.84, 25.22], [3.56, 8.68, 25.22], [0.7, 10.44, 25.22], [3.79, 3.6, 25.22], [3.81, 6.67, 25.23], [0.68, 13.52, 25.23], [5.39, 11.97, 25.37], [5.08, 5.13, 25.37], [5.22, 1.72, 26.58], [5.25, 8.56, 26.58], [2.31, 1.71, 26.76], [2.18, 8.55, 26.76], [2.18, 5.14, 27.1], [2.31, 11.98, 27.1], [5.25, 5.13, 27.29], [5.22, 11.97, 27.29], [5.1, 8.57, 28.5], [5.38, 1.71, 28.56], [0.69, 0.15, 28.61], [3.81, 7.02, 28.61], [3.81, 10.1, 28.58], [0.69, 3.27, 28.69], [3.56, 4.98, 28.63], [0.97, 11.84, 28.64], [0.76, 9.92, 28.69], [3.73, 3.07, 28.62], [0.93, 5.27, 28.68], [3.58, 12.15, 28.64], [3.74, 0.36, 28.56], [0.76, 7.24, 28.85], [2.06, 1.7, 28.73], [2.5, 8.57, 28.69], [5.2, 5.14, 30.0], [5.22, 11.97, 29.94], [2.3, 5.13, 30.16], [2.31, 11.96, 30.15], [5.04, 8.63, 30.62], [5.02, 1.61, 30.57], [2.38, 8.64, 30.71], [2.38, 1.59, 30.7], [5.28, 11.92, 31.82], [4.98, 5.08, 31.89], [3.76, 13.27, 32.16], [0.71, 6.41, 31.87], [0.66, 8.28, 31.56], [3.56, 1.57, 32.52], [0.71, 3.75, 31.88], [3.76, 10.61, 32.19], [3.59, 8.61, 32.53], [0.64, 1.86, 31.58], [3.73, 3.52, 32.17], [0.73, 10.62, 31.93], [0.72, 13.26, 31.9], [3.74, 6.66, 32.17], [2.37, 5.09, 32.37], [2.2, 11.95, 32.43], [1.82, 8.55, 33.16], [1.81, 1.58, 33.18], [5.45, 8.58, 33.07], [5.41, 1.57, 33.08], [2.46, 1.7, 56.92], [0.46, 1.7, 57.23], [5.67, 13.67, 56.29], [3.48, 13.67, 56.2], [2.65, 3.41, 54.11], [0.47, 3.41, 54.2], [5.69, 1.7, 53.15], [3.48, 1.7, 53.13], [2.68, 1.7, 51.12], [0.48, 1.7, 51.12], [5.67, 13.67, 50.07], [3.47, 13.68, 50.07], [2.68, 3.41, 48.05], [0.48, 3.41, 48.06], [5.67, 1.7, 47.01], [3.47, 1.7, 47.0], [2.68, 1.7, 44.99], [0.48, 1.7, 44.99], [5.67, 13.67, 43.94], [3.47, 13.68, 43.94], [2.68, 3.41, 41.92], [0.48, 3.41, 41.93], [5.67, 1.7, 40.88], [3.47, 1.7, 40.87], [2.69, 1.71, 38.84], [0.49, 1.71, 38.88], [5.66, 13.65, 37.92], [3.48, 13.65, 37.75], [2.68, 3.37, 35.71], [0.55, 3.45, 35.92], [5.71, 1.69, 35.16], [3.62, 1.67, 34.78], [2.46, 5.12, 56.92], [0.46, 5.12, 57.23], [5.67, 3.41, 56.29], [3.48, 3.41, 56.2], [2.65, 6.83, 54.11], [0.47, 6.83, 54.2], [5.69, 5.12, 53.15], [3.48, 5.12, 53.13], [2.68, 5.12, 51.12], [0.48, 5.12, 51.12], [5.67, 3.41, 50.07], [3.47, 3.41, 50.07], [2.68, 6.83, 48.05], [0.48, 6.83, 48.06], [5.67, 5.12, 47.01], [3.47, 5.12, 47.0], [2.68, 5.12, 44.99], [0.48, 5.12, 44.99], [5.67, 3.41, 43.94], [3.47, 3.41, 43.94], [2.68, 6.83, 41.92], [0.48, 6.83, 41.93], [5.67, 5.12, 40.88], [3.47, 5.12, 40.87], [2.7, 5.12, 38.85], [0.51, 5.12, 38.9], [5.67, 3.44, 37.89], [3.48, 3.43, 37.73], [2.69, 6.86, 35.7], [0.56, 6.79, 35.92], [0.01, 5.12, 34.66], [2.47, 5.11, 34.28], [2.46, 8.54, 56.92], [0.46, 8.54, 57.23], [5.67, 6.83, 56.29], [3.48, 6.83, 56.2], [2.65, 10.25, 54.11], [0.47, 10.25, 54.2], [5.69, 8.54, 53.15], [3.48, 8.54, 53.13], [2.68, 8.54, 51.12], [0.48, 8.54, 51.12], [5.67, 6.83, 50.07], [3.47, 6.83, 50.07], [2.68, 10.25, 48.05], [0.48, 10.25, 48.06], [5.67, 8.54, 47.01], [3.47, 8.54, 47.0], [2.68, 8.54, 44.99], [0.48, 8.54, 44.99], [5.67, 6.83, 43.94], [3.47, 6.83, 43.94], [2.68, 10.25, 41.92], [0.48, 10.25, 41.93], [5.67, 8.54, 40.88], [3.47, 8.54, 40.87], [2.69, 8.54, 38.84], [0.49, 8.53, 38.88], [5.68, 6.81, 37.89], [3.48, 6.81, 37.72], [2.67, 10.23, 35.74], [0.55, 10.3, 35.96], [5.73, 8.55, 35.16], [3.63, 8.57, 34.76], [2.46, 11.96, 56.92], [0.46, 11.96, 57.23], [5.67, 10.25, 56.29], [3.48, 10.25, 56.2], [2.65, 13.67, 54.11], [0.47, 13.67, 54.2], [5.69, 11.96, 53.15], [3.48, 11.96, 53.13], [2.68, 11.96, 51.12], [0.48, 11.97, 51.12], [5.67, 10.25, 50.07], [3.47, 10.26, 50.07], [2.68, 13.68, 48.05], [0.48, 13.68, 48.06], [5.67, 11.96, 47.01], [3.47, 11.97, 47.0], [2.68, 11.96, 44.99], [0.48, 11.97, 44.99], [5.67, 10.25, 43.94], [3.47, 10.26, 43.94], [2.68, 13.68, 41.92], [0.48, 13.68, 41.93], [5.67, 11.96, 40.88], [3.47, 11.97, 40.87], [2.68, 11.96, 38.86], [0.5, 11.96, 38.91], [5.67, 10.27, 37.91], [3.48, 10.28, 37.75], [2.66, 0.02, 35.75], [0.54, 13.63, 35.97], [5.87, 11.97, 34.74], [2.35, 11.97, 34.28]], "relaxed_positions_A": [[5.23, 12.0, 6.77], [5.25, 5.16, 6.77], [2.25, 12.0, 6.81], [2.23, 5.16, 6.81], [2.05, 1.74, 8.27], [2.44, 8.58, 8.26], [3.79, 7.15, 7.83], [0.7, 0.31, 7.83], [0.7, 3.18, 7.86], [3.79, 10.02, 7.86], [0.72, 11.84, 7.93], [3.76, 5.0, 7.93], [3.76, 3.04, 7.96], [0.72, 9.89, 7.96], [3.75, 12.17, 7.99], [0.73, 5.33, 7.99], [0.7, 7.28, 7.93], [3.78, 0.44, 7.93], [5.09, 8.58, 8.45], [5.39, 1.74, 8.44], [2.24, 12.02, 9.4], [2.25, 5.17, 9.4], [5.24, 11.98, 9.39], [5.23, 5.14, 9.39], [2.51, 1.6, 10.06], [1.98, 8.46, 10.06], [5.17, 1.68, 10.25], [5.3, 8.52, 10.25], [2.45, 5.07, 11.45], [2.04, 11.92, 11.45], [0.72, 6.39, 11.49], [3.77, 13.23, 11.49], [3.63, 1.47, 11.66], [0.86, 8.32, 11.66], [3.72, 10.56, 11.43], [0.76, 3.72, 11.44], [0.95, 1.76, 11.48], [3.54, 8.6, 11.48], [0.71, 10.39, 11.48], [3.78, 3.54, 11.48], [3.84, 6.62, 11.49], [0.64, 13.47, 11.49], [5.36, 11.9, 11.66], [5.11, 5.06, 11.66], [5.22, 1.72, 12.89], [5.25, 8.56, 12.89], [2.31, 1.71, 13.08], [2.18, 8.55, 13.08], [2.18, 5.14, 13.42], [2.31, 11.98, 13.42], [5.25, 5.13, 13.6], [5.22, 11.97, 13.6], [5.08, 8.56, 14.81], [5.39, 1.72, 14.81], [0.68, 0.17, 14.95], [3.81, 7.01, 14.95], [3.79, 10.09, 14.96], [0.7, 3.25, 14.96], [3.56, 5.0, 14.96], [0.93, 11.84, 14.96], [0.74, 9.93, 14.96], [3.75, 3.09, 14.96], [0.9, 5.28, 14.96], [3.59, 12.12, 14.96], [3.76, 0.36, 14.96], [0.73, 7.2, 14.96], [2.07, 1.71, 15.09], [2.42, 8.55, 15.09], [5.25, 5.13, 16.34], [5.23, 11.97, 16.34], [2.19, 5.13, 16.49], [2.3, 11.98, 16.49], [5.29, 8.55, 16.84], [5.19, 1.71, 16.84], [2.24, 8.56, 17.0], [2.25, 1.71, 17.0], [5.42, 11.97, 18.25], [5.06, 5.13, 18.25], [0.59, 8.4, 18.37], [3.89, 1.56, 18.37], [3.73, 13.33, 18.37], [0.76, 6.49, 18.37], [0.76, 3.75, 18.38], [3.73, 10.6, 18.38], [3.92, 8.68, 18.38], [0.57, 1.84, 18.38], [3.69, 3.6, 18.38], [0.8, 10.44, 18.38], [0.81, 13.52, 18.39], [3.68, 6.67, 18.39], [2.4, 5.13, 18.53], [2.09, 11.97, 18.53], [2.23, 8.56, 19.73], [2.26, 1.72, 19.73], [5.3, 8.55, 19.92], [5.17, 1.71, 19.92], [5.17, 11.98, 20.26], [5.3, 5.14, 20.26], [2.26, 11.97, 20.45], [2.23, 5.13, 20.45], [2.09, 1.72, 21.65], [2.4, 8.56, 21.65], [3.68, 7.01, 21.8], [0.81, 0.17, 21.8], [0.8, 3.25, 21.8], [3.69, 10.09, 21.8], [0.57, 11.84, 21.8], [3.92, 5.0, 21.8], [3.73, 3.09, 21.8], [0.76, 9.93, 21.8], [3.89, 12.12, 21.81], [0.59, 5.28, 21.81], [0.76, 7.2, 21.81], [3.73, 0.36, 21.81], [5.06, 8.55, 21.93], [5.42, 1.71, 21.93], [2.25, 11.97, 23.18], [2.24, 5.13, 23.18], [5.19, 11.98, 23.34], [5.29, 5.13, 23.34], [2.3, 1.71, 23.69], [2.19, 8.55, 23.69], [5.23, 1.71, 23.84], [5.25, 8.56, 23.84], [2.42, 5.13, 25.09], [2.07, 11.97, 25.09], [0.73, 6.49, 25.22], [3.76, 13.33, 25.22], [3.59, 1.56, 25.22], [0.9, 8.4, 25.22], [3.75, 10.6, 25.22], [0.74, 3.75, 25.22], [0.93, 1.84, 25.22], [3.56, 8.68, 25.22], [0.7, 10.44, 25.22], [3.79, 3.6, 25.22], [3.81, 6.67, 25.23], [0.68, 13.52, 25.23], [5.39, 11.97, 25.37], [5.08, 5.13, 25.37], [5.22, 1.72, 26.58], [5.25, 8.56, 26.58], [2.31, 1.71, 26.76], [2.18, 8.55, 26.76], [2.18, 5.14, 27.1], [2.31, 11.98, 27.1], [5.25, 5.13, 27.29], [5.22, 11.97, 27.29], [5.1, 8.56, 28.49], [5.37, 1.7, 28.58], [0.69, 0.14, 28.58], [3.79, 7.03, 28.62], [3.8, 10.08, 28.61], [0.69, 3.27, 28.65], [3.57, 4.98, 28.62], [0.94, 11.85, 28.63], [0.74, 9.89, 28.7], [3.73, 3.08, 28.63], [0.93, 5.24, 28.68], [3.56, 12.12, 28.65], [3.74, 0.34, 28.61], [0.74, 7.23, 28.82], [2.06, 1.7, 28.75], [2.45, 8.57, 28.72], [5.21, 5.12, 30.0], [5.24, 11.97, 29.95], [2.3, 5.13, 30.18], [2.27, 11.95, 30.17], [5.0, 8.62, 30.6], [4.97, 1.66, 30.59], [2.32, 8.62, 30.73], [2.36, 1.65, 30.72], [5.16, 11.96, 31.83], [4.91, 5.12, 31.87], [3.68, 13.32, 32.18], [0.65, 6.47, 31.89], [0.59, 8.35, 31.57], [3.51, 1.6, 32.58], [0.65, 3.75, 31.9], [3.68, 10.59, 32.2], [3.51, 8.63, 32.6], [0.6, 1.87, 31.57], [3.66, 3.57, 32.18], [0.64, 10.59, 31.92], [0.65, 13.33, 31.88], [3.66, 6.68, 32.16], [2.27, 5.12, 32.37], [2.07, 11.96, 32.39], [1.74, 8.57, 33.22], [1.75, 1.63, 33.22], [5.37, 8.57, 33.09], [5.36, 1.6, 33.08], [2.43, 1.72, 56.93], [0.43, 1.72, 57.23], [5.64, 13.69, 56.29], [3.45, 13.69, 56.21], [2.62, 3.43, 54.12], [0.44, 3.43, 54.2], [5.66, 1.72, 53.15], [3.45, 1.72, 53.14], [2.65, 1.72, 51.12], [0.45, 1.72, 51.13], [5.64, 13.69, 50.08], [3.44, 13.7, 50.07], [2.65, 3.43, 48.06], [0.45, 3.43, 48.06], [5.64, 1.72, 47.01], [3.44, 1.72, 47.01], [2.65, 1.72, 44.99], [0.45, 1.72, 45.0], [5.64, 13.69, 43.95], [3.44, 13.7, 43.94], [2.65, 3.43, 41.93], [0.45, 3.43, 41.93], [5.64, 1.72, 40.88], [3.44, 1.72, 40.88], [2.66, 1.72, 38.83], [0.47, 1.73, 38.89], [5.64, 13.68, 37.92], [3.46, 13.67, 37.75], [2.67, 3.4, 35.7], [0.53, 3.47, 35.92], [5.73, 1.71, 35.12], [3.61, 1.7, 34.78], [2.43, 5.14, 56.93], [0.43, 5.14, 57.23], [5.64, 3.43, 56.29], [3.45, 3.43, 56.21], [2.62, 6.85, 54.12], [0.44, 6.85, 54.2], [5.66, 5.14, 53.15], [3.45, 5.14, 53.14], [2.65, 5.14, 51.12], [0.45, 5.14, 51.13], [5.64, 3.43, 50.08], [3.44, 3.43, 50.07], [2.65, 6.85, 48.06], [0.45, 6.85, 48.06], [5.64, 5.14, 47.01], [3.44, 5.14, 47.01], [2.65, 5.14, 44.99], [0.45, 5.14, 45.0], [5.64, 3.43, 43.95], [3.44, 3.43, 43.94], [2.65, 6.85, 41.93], [0.45, 6.85, 41.93], [5.64, 5.14, 40.88], [3.44, 5.14, 40.88], [2.66, 5.14, 38.84], [0.48, 5.14, 38.91], [5.65, 3.45, 37.88], [3.46, 3.45, 37.73], [2.66, 6.88, 35.7], [0.52, 6.81, 35.93], [0.0, 5.14, 34.65], [2.49, 5.14, 34.28], [2.43, 8.56, 56.93], [0.43, 8.56, 57.23], [5.64, 6.85, 56.29], [3.45, 6.85, 56.21], [2.62, 10.27, 54.12], [0.44, 10.27, 54.2], [5.66, 8.56, 53.15], [3.45, 8.56, 53.14], [2.65, 8.56, 51.12], [0.45, 8.56, 51.13], [5.64, 6.85, 50.08], [3.44, 6.85, 50.07], [2.65, 10.27, 48.06], [0.45, 10.27, 48.06], [5.64, 8.56, 47.01], [3.44, 8.56, 47.01], [2.65, 8.56, 44.99], [0.45, 8.56, 45.0], [5.64, 6.85, 43.95], [3.44, 6.85, 43.94], [2.65, 10.27, 41.93], [0.45, 10.27, 41.93], [5.64, 8.56, 40.88], [3.44, 8.56, 40.88], [2.66, 8.56, 38.83], [0.47, 8.55, 38.89], [5.65, 6.82, 37.89], [3.46, 6.83, 37.73], [2.65, 10.27, 35.72], [0.53, 10.3, 35.98], [5.73, 8.57, 35.14], [3.61, 8.6, 34.78], [2.43, 11.98, 56.93], [0.43, 11.98, 57.23], [5.64, 10.27, 56.29], [3.45, 10.27, 56.21], [2.62, 13.69, 54.12], [0.44, 13.69, 54.2], [5.66, 11.98, 53.15], [3.45, 11.98, 53.14], [2.65, 11.98, 51.12], [0.45, 11.98, 51.13], [5.64, 10.27, 50.08], [3.44, 10.27, 50.07], [2.65, 13.69, 48.06], [0.45, 13.69, 48.06], [5.64, 11.98, 47.01], [3.44, 11.98, 47.01], [2.65, 11.98, 44.99], [0.45, 11.98, 45.0], [5.64, 10.27, 43.95], [3.44, 10.27, 43.94], [2.65, 13.69, 41.93], [0.45, 13.69, 41.93], [5.64, 11.98, 40.88], [3.44, 11.98, 40.88], [2.65, 11.99, 38.85], [0.48, 11.98, 38.92], [5.64, 10.29, 37.92], [3.46, 10.3, 37.75], [2.65, 0.02, 35.72], [0.53, 13.66, 35.98], [5.92, 11.99, 34.75], [2.31, 11.98, 34.28]], "largest_force_eV_per_A": 0.068}, "notes_on_the_results": {"warnings": ["The slab of NbO₂ carries a field, by which its levels are put 0.16 eV higher at the interface than in its middle. The values are less sure for that.", "Alone, the slab of NbO₂ has states deep in its gap, as a face that isn't fully reconstructed does. Its bare levels, the dipole and the work may therefore be far from a real surface's, and so may the line-up where the crystals hardly bond.", "r²SCAN all but closes InN's gap, so its edges are less sure.", "In r²SCAN's narrower gaps the two crystals' bands overlap, so charge that passes between them may make the offsets too small.", "The joined cell has rearranged, moving an atom of N in InN by 1.2 Å, and another search could end elsewhere."]}, "run_times": ["structure search with the learned potential PET-MAD and D3 (320 atoms): 817 s on 16 vCPUs (Intel Xeon).", "r²SCAN+rVV10 potentials and edges of a bulk crystal in our DFT code, 2 runs (4 to 48 atoms): 4 to 22 s each on 16 vCPUs (AMD EPYC).", "HSE06 band edges of a bulk crystal in our DFT code (48 atoms): 22 s on 60 vCPUs (AMD EPYC).", "HSE06 band edges of a bulk crystal in our DFT code (4 atoms): 6 s on 16 vCPUs (AMD EPYC).", "r²SCAN+rVV10 relaxation of a slab in our DFT code, 2 runs (320 atoms): 1,030 to 3,960 s each on 60 vCPUs (AMD EPYC, Intel Xeon).", "r²SCAN+rVV10 single point of a slab in our DFT code, 2 runs (320 atoms): 358 to 388 s each on 60 vCPUs (AMD EPYC, Intel Xeon).", "r²SCAN+rVV10 relaxation of a slab in our DFT code, 3 runs (128 to 192 atoms): 211 to 1,523 s each on 16 vCPUs (AMD EPYC).", "r²SCAN+rVV10 single point of a slab in our DFT code, 3 runs (128 to 192 atoms): 76 to 191 s each on 16 vCPUs (AMD EPYC, Intel Xeon)."]}